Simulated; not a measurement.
{"material": "amorphous As₁₉Ge₁₁S₅₀.₄Se₁₉.₆", "family": "chalcogenide glasses", "design": {"Ge": 11, "As": 19, "Sb": 0, "Si": 0, "Ga": 0, "chalcogens": {"S": 72, "Se": 28}}, "nominal_atomic_percent": {"As": 19, "Ge": 11, "S": 50.4, "Se": 19.6}, "method": "One small cell of this glass, which a learned potential quenched from the melt. r²SCAN-D3 in the DFT code relaxed the atoms without spin, in a cell whose volume the potential had set, and HSE06 was run on the result. A gap lies between a cell's highest filled and lowest empty levels at Γ. The gap without tail states leaves about four orbitals per hundred atoms out of each band. The formation energy is from the elements' crystals, with no correction. The quench is many orders of magnitude faster than any real melt's, and the glass has no hydrogen or pores, so a deposited film may be denser or lighter. This composition may crystallise or unmix when it is really melted. In tests r²SCAN-D3 lowered the potential's resting cells by 20 to 75 meV/atom, so the potential's structures are approximate.", "check_against_measurements": "None of these values has been checked against measurements.", "atoms_in_the_cell": {"As": 14, "Ge": 9, "S": 40, "Se": 16}, "shows_crystalline_order": false, "formation_energy_ev_per_atom": -0.096, "r2scan_gap_ev": 1.506, "r2scan_gap_without_tail_states_ev": 1.984, "hse06_gap_ev": 2.196, "hse06_gap_without_tail_states_ev": 2.643, "relaxation": {"converged": true, "steps": 40, "energy_change_ev": -2.876, "largest_force_left_ev_per_angstrom": 0.035}, "structure_from_the_learned_potential": {"cubic_cell_side_angstrom": 13.28, "positions_angstrom": {"As": [[9.635, 8.714, 5.072], [3.231, 10.754, 4.278], [12.453, 11.815, 6.916], [11.145, 7.557, 8.241], [10.496, 11.956, 0.837], [9.056, 5.359, 12.763], [1.168, 3.792, 6.052], [5.088, 8.679, 11.672], [4.716, 0.191, 0.746], [2.56, 6.641, 6.26], [13.215, 9.956, 9.947], [9.874, 4.428, 5.625], [1.835, 7.711, 2.889], [13.214, 4.944, 1.524]], "Ge": [[12.345, 1.691, 1.512], [8.054, 1.472, 10.522], [2.334, 7.57, 9.549], [8.702, 8.925, 13.265], [11.446, 1.457, 6.45], [5.722, 10.151, 1.682], [4.751, 0.614, 9.396], [2.336, 6.664, 12.999], [10.966, 2.45, 12.242]], "S": [[6.261, 12.18, 2.283], [7.609, 4.558, 5.286], [0.772, 8.626, 8.307], [6.469, 2.935, 7.909], [7.815, 5.443, 3.441], [7.81, 8.508, 8.152], [10.652, 8.364, 0.99], [11.829, 3.117, 7.937], [10.538, 12.952, 7.445], [3.507, 10.175, 6.501], [3.234, 9.323, 10.574], [5.047, 2.853, 9.367], [4.561, 9.163, 3.363], [4.027, 1.657, 2.334], [3.557, 1.576, 12.263], [3.138, 4.647, 5.349], [2.17, 4.921, 1.121], [3.084, 0.182, 10.861], [4.967, 11.503, 7.043], [9.337, 11.37, 2.728], [8.958, 6.867, 7.852], [7.22, 8.485, 1.6], [4.548, 6.766, 12.772], [13.26, 3.166, 2.923], [3.751, 6.491, 8.204], [7.13, 4.406, 11.963], [10.55, 4.442, 11.299], [1.878, 2.751, 7.98], [4.525, 10.355, 13.098], [4.009, 0.027, 7.344], [0.586, 5.768, 6.961], [10.225, 2.317, 1.072], [11.576, 8.375, 6.162], [7.289, 2.429, 12.436], [12.462, 12.917, 2.211], [2.273, 0.614, 2.668], [8.344, 2.881, 8.772], [10.138, 2.301, 4.844], [1.446, 8.435, 0.741], [0.132, 2.371, 8.994]], "Se": [[0.453, 12.118, 8.952], [10.225, 0.658, 10.897], [8.608, 7.342, 11.476], [1.177, 6.107, 11.012], [13.031, 6.557, 3.313], [10.048, 5.604, 3.49], [11.927, 10.042, 0.427], [8.599, 11.097, 12.455], [10.874, 9.686, 9.399], [0.085, 0.367, 5.607], [2.704, 12.244, 1.241], [6.724, 12.825, 10.097], [8.339, 10.034, 6.657], [0.004, 1.997, 12.615], [1.086, 9.685, 4.052], [10.877, 10.541, 4.055]]}}, "structure_relaxed_by_dft": {"cubic_cell_side_angstrom": 13.28, "positions_angstrom": {"As": [[9.675, 8.974, 4.787], [3.317, 10.753, 4.408], [12.298, 11.78, 7.219], [10.702, 7.51, 8.207], [10.665, 12.218, 1.097], [8.924, 5.238, 12.973], [1.195, 3.667, 6.504], [5.017, 8.615, 11.793], [5.088, 12.011, 0.295], [2.586, 6.506, 6.424], [12.865, 9.813, 10.066], [9.701, 4.364, 5.366], [1.971, 7.672, 2.838], [0.028, 4.926, 1.703]], "Ge": [[12.466, 1.788, 1.48], [8.293, 1.7, 10.315], [2.234, 7.696, 9.644], [8.594, 8.89, 0.253], [11.368, 1.417, 6.424], [5.883, 9.731, 2.299], [4.928, 1.029, 9.219], [2.272, 6.541, 12.987], [11.01, 2.531, 12.25]], "S": [[6.156, 11.929, 2.318], [7.528, 4.477, 4.716], [0.722, 8.721, 8.38], [6.709, 3.17, 7.783], [8.076, 4.683, 2.699], [7.549, 7.84, 6.575], [10.561, 8.611, 1.33], [11.782, 3.147, 7.872], [10.358, 12.962, 7.391], [3.315, 10.583, 6.685], [3.114, 9.401, 10.828], [5.094, 3.256, 9.063], [4.779, 9.033, 4.075], [4.455, 1.777, 0.535], [3.568, 2.284, 12.017], [3.259, 4.404, 5.896], [2.263, 4.864, 1.17], [3.393, 0.599, 10.844], [4.93, 11.83, 6.921], [9.613, 11.693, 3.036], [8.433, 7.115, 8.268], [7.309, 8.133, 2.016], [4.497, 6.609, 12.601], [0.098, 3.102, 3.028], [3.801, 6.8, 8.379], [6.999, 4.238, 12.247], [10.404, 4.508, 11.399], [1.77, 2.834, 8.531], [4.374, 9.789, 0.495], [4.139, 0.444, 7.193], [0.591, 5.759, 7.195], [10.325, 2.326, 1.087], [11.165, 7.735, 6.045], [7.457, 2.261, 12.364], [12.66, 12.955, 2.045], [2.969, 1.071, 1.748], [8.328, 3.535, 8.989], [10.049, 2.163, 4.803], [1.306, 8.266, 0.713], [13.113, 2.246, 9.142]], "Se": [[0.023, 12.072, 9.441], [10.434, 0.799, 10.748], [8.324, 7.231, 11.811], [1.117, 6.083, 10.994], [0.061, 6.428, 3.604], [10.086, 5.532, 3.241], [11.822, 10.165, 0.471], [8.069, 10.851, 12.566], [10.655, 9.798, 9.043], [0.119, 0.325, 5.975], [2.758, 12.238, 1.036], [7.017, 13.184, 9.468], [8.199, 9.96, 6.439], [0.06, 2.309, 12.6], [1.211, 9.59, 4.055], [11.183, 10.805, 4.318]]}}, "run_times": ["a learned potential's quench at 0.5 K/ps in LAMMPS, 4 melts to a run, 4 runs (399 to 401 atoms): 4,960 to 7,932 s each on 4 vCPUs (AMD EPYC).", "a learned potential's quench of 6 small cells in LAMMPS (82 atoms): 282 s on 4 vCPUs (AMD EPYC).", "r²SCAN-D3 relaxation, 6 runs (79 to 83 atoms): 92 to 300 s each on 16 vCPUs (AMD EPYC, Intel Xeon).", "r²SCAN-D3 single point, 6 runs (79 to 83 atoms): 6 to 16 s each on 16 vCPUs (AMD EPYC, Intel Xeon).", "HSE06 single point, 6 runs (79 to 83 atoms): 23 to 53 s each on 16 vCPUs (AMD EPYC, Intel Xeon)."]}